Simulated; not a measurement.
{"formula": "Ca3P4", "space_group": "Fdd2", "property": "infrared spectrum", "method": {"name": "r²SCAN, from the harmonic vibrations at Γ and the Born charges", "program": "dft", "known_error": "In our tests of r²SCAN on 200 measured infrared and Raman lines of 41 crystals, half of the frequencies were within 1.6% and nine in ten within 7%, soft ones worst, but no intensity was compared with a measurement."}, "notes": ["By symmetry, the optical modes are 10A2, seen in Raman spectra alone; and 9A1 + 10B1 + 10B2, seen in both Raman and infrared spectra.", "Only a few kinds of bond are examined in naming a mode's motion, so it may also stretch others.", "The lines are at their harmonic, transverse frequencies. Stability away from Γ wasn't calculated. Intensities are areas, averaged over directions and for a mole of the formula as it's written. A relative one has the largest as 100, and is null where symmetry forbids the line. Brackets give the direction of the field that is absorbed. Only the main shares of the kinetic energy are given."], "caution": "Some of these results are doubtful; see the notes after them.", "values": {"infrared_active_lines": 29, "strongest_line_cm-1": 241, "its_intensity_km_per_mol": 597, "total_intensity_km_per_mol": 2926, "highest_polar_longitudinal_frequency_cm-1": 427, "lines": [{"frequency_cm-1": 107, "symmetry": "A2", "relative_intensity": null, "raman_active": true, "kinetic_energy": "Ca 52%, P 48%"}, {"frequency_cm-1": 114, "symmetry": "B2 (∥ b)", "relative_intensity": 0, "raman_active": true, "kinetic_energy": "P 68%, Ca 32%", "motion": "shifts P₄ groups"}, {"frequency_cm-1": 126, "symmetry": "B1 (∥ a)", "relative_intensity": 5, "raman_active": true, "kinetic_energy": "Ca 72%, P 28%"}, {"frequency_cm-1": 131, "symmetry": "B2 (∥ b)", "relative_intensity": 7, "raman_active": true, "kinetic_energy": "Ca 93%"}, {"frequency_cm-1": 132, "symmetry": "B1 (∥ a)", "relative_intensity": 2, "raman_active": true, "kinetic_energy": "Ca 71%, P 29%"}, {"frequency_cm-1": 136, "symmetry": "A2", "relative_intensity": null, "raman_active": true, "kinetic_energy": "Ca 69%, P 31%"}, {"frequency_cm-1": 137, "symmetry": "B2 (∥ b)", "relative_intensity": 5, "raman_active": true, "kinetic_energy": "P 78%, Ca 22%", "motion": "turns P₄ groups"}, {"frequency_cm-1": 140, "symmetry": "A1 (∥ c)", "relative_intensity": 7, "raman_active": true, "kinetic_energy": "Ca 65%, P 35%"}, {"frequency_cm-1": 147, "symmetry": "B1 (∥ a)", "relative_intensity": 0, "raman_active": true, "kinetic_energy": "P 52%, Ca 48%"}, {"frequency_cm-1": 157, "symmetry": "A2", "relative_intensity": null, "raman_active": true, "kinetic_energy": "Ca 77%, P 23%"}, {"frequency_cm-1": 158, "symmetry": "A1 (∥ c)", "relative_intensity": 5, "raman_active": true, "kinetic_energy": "Ca 73%, P 27%"}, {"frequency_cm-1": 160, "symmetry": "B2 (∥ b)", "relative_intensity": 6, "raman_active": true, "kinetic_energy": "Ca 94%"}, {"frequency_cm-1": 163, "symmetry": "A1 (∥ c)", "relative_intensity": 9, "raman_active": true, "kinetic_energy": "Ca 51%, P 49%"}, {"frequency_cm-1": 169, "symmetry": "B1 (∥ a)", "relative_intensity": 30, "raman_active": true, "kinetic_energy": "P 59%, Ca 41%"}, {"frequency_cm-1": 182, "symmetry": "B1 (∥ a)", "relative_intensity": 2, "raman_active": true, "kinetic_energy": "Ca 81%, P 19%"}, {"frequency_cm-1": 188, "symmetry": "B2 (∥ b)", "relative_intensity": 10, "raman_active": true, "kinetic_energy": "P 75%, Ca 25%"}, {"frequency_cm-1": 204, "symmetry": "B1 (∥ a)", "relative_intensity": 53, "raman_active": true, "kinetic_energy": "P 65%, Ca 35%", "motion": "shifts P₄ groups"}, {"frequency_cm-1": 209, "symmetry": "A1 (∥ c)", "relative_intensity": 0, "raman_active": true, "kinetic_energy": "P 58%, Ca 42%", "motion": "bends P₄ groups"}, {"frequency_cm-1": 211, "symmetry": "A2", "relative_intensity": null, "raman_active": true, "kinetic_energy": "P 87%", "motion": "bends P₄ groups"}, {"frequency_cm-1": 213, "symmetry": "A1 (∥ c)", "relative_intensity": 10, "raman_active": true, "kinetic_energy": "Ca 52%, P 48%"}, {"frequency_cm-1": 215, "symmetry": "B2 (∥ b)", "relative_intensity": 3, "raman_active": true, "kinetic_energy": "Ca 63%, P 37%"}, {"frequency_cm-1": 220, "symmetry": "A2", "relative_intensity": null, "raman_active": true, "kinetic_energy": "Ca 58%, P 42%"}, {"frequency_cm-1": 220, "symmetry": "B1 (∥ a)", "relative_intensity": 49, "raman_active": true, "kinetic_energy": "Ca 53%, P 47%"}, {"frequency_cm-1": 229, "symmetry": "B2 (∥ b)", "relative_intensity": 20, "raman_active": true, "kinetic_energy": "Ca 58%, P 42%"}, {"frequency_cm-1": 231, "symmetry": "A2", "relative_intensity": null, "raman_active": true, "kinetic_energy": "Ca 85%"}, {"frequency_cm-1": 239, "symmetry": "A2", "relative_intensity": null, "raman_active": true, "kinetic_energy": "P 88%"}, {"frequency_cm-1": 241, "symmetry": "A1 (∥ c)", "relative_intensity": 100, "raman_active": true, "kinetic_energy": "P 53%, Ca 47%"}, {"frequency_cm-1": 251, "symmetry": "B1 (∥ a)", "relative_intensity": 0, "raman_active": true, "kinetic_energy": "P 70%, Ca 30%"}, {"frequency_cm-1": 253, "symmetry": "B2 (∥ b)", "relative_intensity": 88, "raman_active": true, "kinetic_energy": "P 54%, Ca 46%"}, {"frequency_cm-1": 267, "symmetry": "B1 (∥ a)", "relative_intensity": 0, "raman_active": true, "kinetic_energy": "P 83%, Ca 17%", "motion": "bends P₄ groups"}, {"frequency_cm-1": 271, "symmetry": "A1 (∥ c)", "relative_intensity": 6, "raman_active": true, "kinetic_energy": "P 86%", "motion": "bends P₄ groups"}, {"frequency_cm-1": 272, "symmetry": "A2", "relative_intensity": null, "raman_active": true, "kinetic_energy": "P 69%, Ca 31%"}, {"frequency_cm-1": 275, "symmetry": "B2 (∥ b)", "relative_intensity": 3, "raman_active": true, "kinetic_energy": "P 83%, Ca 17%", "motion": "bends P₄ groups"}, {"frequency_cm-1": 331, "symmetry": "A2", "relative_intensity": null, "raman_active": true, "kinetic_energy": "P 99%", "motion": "stretches P–P"}, {"frequency_cm-1": 335, "symmetry": "A1 (∥ c)", "relative_intensity": 2, "raman_active": true, "kinetic_energy": "P 96%", "motion": "stretches P–P"}, {"frequency_cm-1": 410, "symmetry": "B2 (∥ b)", "relative_intensity": 21, "raman_active": true, "kinetic_energy": "P 99%", "motion": "stretches P–P"}, {"frequency_cm-1": 418, "symmetry": "B1 (∥ a)", "relative_intensity": 35, "raman_active": true, "kinetic_energy": "P 98%", "motion": "stretches P–P"}, {"frequency_cm-1": 418, "symmetry": "A2", "relative_intensity": null, "raman_active": true, "kinetic_energy": "P 99%", "motion": "stretches P–P"}, {"frequency_cm-1": 423, "symmetry": "A1 (∥ c)", "relative_intensity": 10, "raman_active": true, "kinetic_energy": "P 98%", "motion": "stretches P–P"}]}, "structure": {"cell": {"a": 13.7, "b": 16.463, "c": 5.55}, "sites": [["Ca", "8a", 0, 0, 0], ["Ca", "16b", 0, 0.168, 0.481], ["P", "16b", 0.0833, 0.4991, -0.0003], ["P", "16b", 0.088, 0.3283, 0.4908]], "relaxed_in": "r²SCAN", "starting_structure": "a guess, made by putting other elements into another crystal's structure, and relaxing or resizing it with learned potentials"}, "ground_state": {"method": "r²SCAN", "program": "dft", "energy_above_hull_meV_per_atom": 25, "magnetic_order": "none"}, "notes_on_the_results": {"notes": ["The second strongest line, at 253 cm⁻¹, is 88% as strong as the strongest, so a small error could make them change places.", "The Born charges, as means over directions and each element's atoms, are 2.33 for Ca and −1.75 for P. A line's dipole needn't follow from the mean Born charges, since their principal values run from 1.20 to 2.80 for Ca and from −3.46 to 0.24 for P.", "The remaining notes are on the crystal's structure and ground state.", "At its size, the gap in r²SCAN is typically 20 to 40% too narrow, by our tests, and can be under half the real one."]}, "run_times": {"this_property": ["r²SCAN DFPT Γ-point phonons, permittivity and Born charges with their ground state (14 atoms, 81 k-points, further k-points of its own for the field's response): 55 s on 16 vCPUs (AMD EPYC)."]}}